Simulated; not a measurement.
{"formula": "Sc2Zn3Al", "space_group": "P6_3/mmc", "property": "magnetic ground state among collinear orders", "method": {"name": "r²SCAN", "program": "dft", "known_error": "On metals with no moment on V to Ni or in an f shell in our tests, it told rightly whether a magnet has a net moment or is an antiferromagnet in 4 of 7, gave moments to 7 of 18 that have no magnetic order, and made weak magnets' moments several times too large. Its competing phases and elements may have used any of our builds. Put on one zero, their energies agreed within 0.13 meV per atom in nine of ten, but about one magnetic run in fifty ended in another state."}, "notes": ["The moments are spins alone, and a site's is that within a sphere whose radius is about 0.4 of its atom's shortest bond.", "The polarisation is averaged over about 0.1 eV."], "caution": "Some of these results are doubtful; see the notes after them.", "structure": {"cell": {"a": 5.264, "c": 8.417}, "sites": [["Sc", "4f", "1/3", "2/3", 0.0624], ["Zn", "6h", 0.8268, 0.6536, 0.25], ["Al", "2a", 0, 0, 0]], "relaxed_in": "r²SCAN", "starting_structure": "a guess, made by putting other elements into another crystal's structure, and relaxing or resizing it with learned potentials"}, "values": {"magnetic_order": "ferromagnetic", "kind_of_order_is_decided_in_this_method": false, "net_moment_μB_per_formula_unit": 0.52, "magnetisation_T": 0.059, "site_moments_μB": {"Sc": 0.15}, "spin_polarisation_at_fermi_level_percent": 9, "list_of_orders": [{"order": "parallel spins", "energy_meV_per_magnetic_atom": -3.0}, {"order": "no moments", "energy_meV_per_magnetic_atom": 0}]}, "ground_state": {"method": "r²SCAN", "program": "dft", "energy_above_hull_meV_per_atom": 9}, "notes_on_the_results": {"notes": ["By their coarse meshes of k-points, the list's energies can be several meV off.", "Learned potentials relaxed some other structures of this formula and put them higher, and DFT didn't calculate them, so one may still be lower.", "The magnetic order is undecided, since the lowest states are too close to rank with confidence. One of them has no moments, and the values are for another. DFT often gives a metal weak moments that the real one lacks, so this one's may not be real.", "This is the lowest state found from seven collinear starts. The list's distances and energies, per Sc, are from rougher runs with fewer k-points, on the structure relaxed from parallel spins. With the two compared states relaxed and with the full k-points, the best other state lies 2.2 meV per Sc higher."]}}